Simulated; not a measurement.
{"formula": "Y2Ag3Si", "space_group": "Fmmm", "property": "plasma frequency and Fermi velocity", "method": {"name": "r²SCAN", "program": "The DFT code and BoltzTraP2 26.3.1", "known_error": "In our tests on 28 metals, its plasma frequencies missed the measured ones by 13% in the median and were mostly too high, most of all in the magnets Fe and FeSn, at 1.7 and 2.6 times the measured."}, "notes": ["BoltzTraP2 interpolated the bands from 2526 irreducible k-points. The sums over the Fermi surface are at 300 K, without spin–orbit coupling. The plasma frequency is Drude's, unscreened. All electrons are taken to have one mean free path λ, which isn't calculated. Correlations that make electrons heavier are left out."], "values": {"plasma_frequency_eV": 3.24, "rms_fermi_velocity_1e5_m_per_s": 3.82, "resistivity_times_mean_free_path_1e-16_ohm_m2": 20.6, "lowest_plasma_frequency_eV": 2.58, "highest_plasma_frequency_eV": 3.56, "resistivity_times_mean_free_path_along_best_axis_1e-16_ohm_m2": 17.5, "resistivity_times_mean_free_path_along_worst_axis_1e-16_ohm_m2": 27.0}, "structure": {"cell": {"a": 7.168, "b": 9.083, "c": 15.75}, "sites": [["Y", "8f", 0.25, 0.25, 0.25], ["Y", "8g", 0.2425, 0, 0], ["Ag", "8i", 0, 0, 0.1727], ["Ag", "16m", 0, 0.2413, 0.4142], ["Si", "8i", 0, 0, 0.3351]], "relaxed_in": "r²SCAN", "starting_structure": "a guess, made by putting other elements into a known structure and scaling its cell"}, "ground_state": {"method": "r²SCAN", "program": "dft", "energy_above_hull_meV_per_atom": 87, "magnetic_order": "none"}, "notes_on_the_results": {"notes": ["The plasma frequency is 3.56 eV along c, 3.48 along b and 2.58 along a, with a root mean square of 3.24. On their own k-mesh, these sums have 0.59 states per eV and atom at the Fermi level.", "The resistivity times λ is 17.5 × 10⁻¹⁶ Ω m² along b, 19.3 along c and 27.0 along a, with a harmonic mean of 20.6."]}, "run_times": {"this_property": ["r²SCAN single point with band energies, 11 runs (12 atoms, 189 k-points): from 13 s (bands at 60 k-points) to 49 s (bands at 320 k-points) on 16 vCPUs, summing to 5.5 min.", "BoltzTraP2, band interpolation and Boltzmann transport, 5 runs (12 atoms, 8 bands): from 3 s (60 irreducible k-points) to 35 s (2,526 irreducible k-points) on 4 vCPUs (AMD EPYC), summing to 55 s.", "Together these used 91 vCPU-minutes."]}}